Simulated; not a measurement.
{"series": "Adsorption of MoCl5 on wurtzite ZnO(10-10)", "what_changes": "how the surface is ended", "about": "These values are gathered from the members' own records, and the series may have further members that aren't given here. A pair of members is compared in the methods that have both. The methods disagree on it if two put it in opposite orders, each by more than any stated margin, and it's otherwise too close to tell if one is within that margin. Signs are counted likewise. A percentage is null where the mean size is within the margin. Agreement between methods doesn't show that they're right.", "quantities": [{"quantity": "adsorption energy, in eV", "methods_and_checks": ["Plane-wave PAW DFT, with one adsorbate in a periodic slab's cell. A learned potential proposed the poses, r²SCAN+rVV10 relaxed the best, and the other functionals took its lowest structure, which they relaxed again on metals and left as it was elsewhere, so another form may be lower in them. Each value is for the lowest structure found in which the adsorbate stays whole, counted from the clean slab and the free adsorbate, and is negative for binding. A member that reacted in every start, or in effect in its lowest structure, is missing. Reactions weren't searched for and no barrier was calculated, so a member with no remark on a lower product may be only metastable too. Members can also differ in their cell, as each one's coverage shows, and unlike surfaces in their slab's thickness and in how fully they're ended."], "members": [{"member": "bare wurtzite ZnO(10-10)", "note": "0.7 per nm²; Mo bonded to the surface's O at 1.85 Å, with 1 Zn–O bond of the slab opened; its class is unchecked against measurements", "r²SCAN+rVV10": -3.75, "rev-vdW-DF2": -3.19, "RPBE-D3": -3.38, "HSE06-D3": -3.82, "ωB97M-V": -3.91}, {"member": "fluorinated wurtzite ZnO(10-10), with 11.9 F per nm²", "note": "0.7 per nm²; Mo bonded to the surface's O at 1.68 Å, with 1 Mo–Cl bond much stretched, with 4 Zn–O bonds of the slab opened, reaching below the outermost atoms; counted from a metastable form of the clean slab; the search also met a lower product of a reaction, at -2.59 eV in r²SCAN+rVV10; its class is unchecked against measurements; its own record has a doubt", "r²SCAN+rVV10": -2.27, "rev-vdW-DF2": -1.63, "RPBE-D3": -1.63, "HSE06-D3": -2.31, "ωB97M-V": -2.53}, {"member": "hydroxylated wurtzite ZnO(10-10), with 3.0 terminal OH, 3.0 bridging OH and 3.0 H₂O per nm²", "note": "0.7 per nm²; Mo bonded to the surface's O at 1.74 Å, hydrogen-bonded, with 2 O–H bonds of the slab opened; the search also met a lower product of a reaction, at -3.31 eV in r²SCAN+rVV10; its class is unchecked against measurements", "r²SCAN+rVV10": -2.9, "rev-vdW-DF2": -2.34, "RPBE-D3": -2.53, "HSE06-D3": -3.04, "ωB97M-V": -3.15}], "agreement": {"margin": 0.05, "all methods": {"on_each_member's_sign": {"agree": 3, "disagree": 0}, "on_each_pair's_order": {"agree": 3, "disagree": 0}}, "rev-vdW-DF2 against r²SCAN+rVV10": {"on_each_member's_sign": {"agree": 3, "disagree": 0}, "on_each_pair's_order": {"agree": 3, "disagree": 0}, "mean_difference": 0.587, "mean_absolute_difference_as_percent_of_the_mean_size": 19.7, "mean_absolute_difference_in_changes_between_members_as_percent_of_their_mean_size": 5.4}, "RPBE-D3 against r²SCAN+rVV10": {"on_each_member's_sign": {"agree": 3, "disagree": 0}, "on_each_pair's_order": {"agree": 3, "disagree": 0}, "mean_difference": 0.46, "mean_absolute_difference_as_percent_of_the_mean_size": 15.5, "mean_absolute_difference_in_changes_between_members_as_percent_of_their_mean_size": 18.2}, "HSE06-D3 against r²SCAN+rVV10": {"on_each_member's_sign": {"agree": 3, "disagree": 0}, "on_each_pair's_order": {"agree": 3, "disagree": 0}, "mean_difference": -0.0833, "mean_absolute_difference_as_percent_of_the_mean_size": 2.8, "mean_absolute_difference_in_changes_between_members_as_percent_of_their_mean_size": 6.8}, "ωB97M-V against r²SCAN+rVV10": {"on_each_member's_sign": {"agree": 3, "disagree": 0}, "on_each_pair's_order": {"agree": 3, "disagree": 0}, "mean_difference": -0.223, "mean_absolute_difference_as_percent_of_the_mean_size": 7.5, "mean_absolute_difference_in_changes_between_members_as_percent_of_their_mean_size": 6.8}}}]}